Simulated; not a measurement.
{"series": "Thermal ALD from Rh(acac)(CO)2 and B2H6", "what_changes": "the film or its face", "about": "These values are gathered from the members' own records, and the series may have further members that aren't given here. A pair of members is compared in the methods that have both. The methods disagree on it if two put it in opposite orders, each by more than any stated margin, and it's otherwise too close to tell if one is within that margin. Signs are counted likewise. A percentage is null where the mean size is within the margin. Agreement between methods doesn't show that they're right.", "quantities": [{"quantity": "the lowest temperature at which one dose of the precursor by itself leaves a C atom a nm² in broken ligands, in K", "methods_and_checks": ["Our own mean-field simulations of thermal ALD on one face of the film, every 25 °C from 50 to 650 °C, with rate constants from plane-wave DFT: rev-vdW-DF2's structures and vibrations, and each functional's single points. Doses are 10 Pa of the precursor for 2 s and 100 Pa of each co-reactant for 10 s. optB88-vdW is close kin to rev-vdW-DF2, and RPBE has no dispersion, which can give a molecule a false barrier to landing. The model has only the film's own surface and buries free carbon only where a quantity says so, so it can miss the decomposition that ends a real window. It assumes that by-products never return, so that an uphill cycle can run, that a dose of Si or B limits itself, and that just one layer of a compound film can react in a cycle, and mixes freely. It also assumes that H and a co-reactant's own species don't crowd the precursor's, though in DFT's layers they do. Many windows rest on that, so a note gives rev-vdW-DF2's value with shared crowding where it differs. Each cycle has its own list of steps, whose choice can change a carbon-bearing precursor's growth hundreds of times, and decide whether there is any. A full layer can jam, since a step's products need their whole size in it, which can give a false lack of growth. Growth can be very sensitive to those sizes: making one residue 7% smaller cut one cycle's a hundredfold, and giving fragments that differ only in H their own sizes, in place of one, moved some onsets by over 200 K, in several functionals alike. Growth counts as the film's where it's near its composition, the precursor doesn't go on depositing with its residues, and no one foreign solid stays favoured, with over one atom a nm² of its foreign elements on the face, through all the doses (in unlimited growth, the precursor's) of the last cycle, or of most of the last ones where they swing. One usually is after some dose, so a real film may be impure. Growth doesn't count as self-limited where a longer dose of the precursor, or of a co-reactant with Al or Zn, was found to raise the deposit steeply, to several layers. All four functionals put every checked deposition from a halide, a carbonyl or RuO4 too far uphill, by about half of its enthalpy's mean size, so a lack of growth, or etching, may be false even where they agree. This model missed our pass mark against published processes (70% of each outcome right, and temperatures within 50 K, better than guessing their median and 75% in order). So did an earlier version, whose cases guided its changes. It ran at its own doses, on flat faces, and is fitted to no case, but wasn't built blind to any. Growth counted, self-limited or not, at any temperature that the paper tried, unless one foreign solid stayed favoured. The figures are rev-vdW-DF2's. Its new cases are too few for a pass. Of 6 processes that grew the metal, it grew it in 3, but all of those are just old cases with one more dose. In 6 that grew an oxide or a nitride, it grew no metal, but nothing else either. For 7 precursors, its temperatures of decomposition were a mean 219 K from the published ones (42% of the absolute temperature; +162 K with its sign), or 120 K (23%; +40 K) if their carbon can become graphite, against 85 K for guessing their median. Many of the published ones are only upper bounds, and one is disputed. On the old cases, which are no test of the changes, it grew the metal in 19 of the 24 that did (RPBE in 4, and rev-vdW-DF2 in 2 if every adsorbate crowds every other), and wrongly in 3 of the 11 that didn't. It was off by 78 K (16%; +58 K) in 18 lowest reported temperatures of growth, against 47 K for guessing, and by 267 K (50%; +255 K) in 8 of decomposition, or 126 K (24%; +37 K) with graphite, against 86 K. Temperatures outside 50 to 650 °C count as those ends, and without graphite 9 of the 15 precursors didn't decompose below 650 °C. Most of the processes that grew the metal burn the ligands of Ru, Rh or Ir, and none confirms the model's growth from a chloride, or of a silicide or an aluminide. The model also missed our pass mark on published processes for Co, Cu, Ni, Pt, W and four nitrides, with no silicide or aluminide among them. They were listed beforehand, but the model was then changed after runs on closely related cycles, and a few weren't calculated. In rev-vdW-DF2 it grew the metal in 13 of 15 that did (7 if every adsorbate crowds every other, and 4 in RPBE), though two of those were only a Cu precursor's own decomposition. The count stayed at 13 until more of nitrogen's steps were added, which made it 14, but that came after these results had been seen, so the gain is no test. It grew the metal in just 2 of 12 more that had been set aside as poorer tests. It grew a conducting nitride in 2 of 10 that did, and only from 450 °C. Of 28 that gave an oxide, another nitride or nothing, it wrongly grew the conductor in 11 (4 with that crowding), and nothing in 14. With O₂ or O₃ as the only co-reactant, all 12 processes of Co, Cu, Ni and W really gave oxides, but it gave the metal in 7. It was off by a mean 122 K (23% of the absolute temperature; +89 K with its sign) in 11 lowest reported temperatures of growth, most of all on the nitrides, against 79 K for guessing their median. In 11 temperatures of decomposition, many only bounds and none on Cu or Ni, it was off by 264 K (51%; +264 K), or 135 K (26%; +84 K) with graphite, against 66 K. Those figures count as 650 °C the 2 that didn't grow below that, and the 7 that didn't decompose (1 with graphite)."], "members": [{"member": "Rh(100)", "note": "Perhaps lower in rev-vdW-DF2, r²SCAN+rVV10, optB88-vdW and RPBE. The precursor's carbon has no sink in the model's main runs, so any that stays shuts the face, and limits the growth by assumption. A lack of deposition by the precursor alone, or a window's upper end, is therefore no sign that it's stable. In the other limit, if its carbon can also become graphite with no barrier, which may be too easy, the precursor alone first goes on depositing at 125 °C in rev-vdW-DF2. Only bare C atoms and chains become graphite, so any other fragments can jam the face, and delay that by over 100 K. Near or below the simulated amounts of C*, DFT's layers rebuild the face or react, so their saturation is unsure, and a real face may go on reacting.", "rev-vdW-DF2": 323.0, "r²SCAN+rVV10": 323.0, "optB88-vdW": 323.0, "RPBE": 323.0}, {"member": "Rh(111)", "note": "Perhaps lower in rev-vdW-DF2, r²SCAN+rVV10, optB88-vdW and RPBE. The precursor's carbon has no sink in the model's main runs, so any that stays shuts the face, and limits the growth by assumption. A lack of deposition by the precursor alone, or a window's upper end, is therefore no sign that it's stable. In the other limit, if its carbon can also become graphite with no barrier, which may be too easy, the precursor alone first goes on depositing at 150 °C in rev-vdW-DF2. Only bare C atoms and chains become graphite, so any other fragments can jam the face, and delay that by over 100 K. Near or below the simulated amounts of CHC*, DFT's layers rebuild the face or react, so their saturation is unsure, and a real face may go on reacting.", "rev-vdW-DF2": 323.0, "r²SCAN+rVV10": 323.0, "optB88-vdW": 323.0, "RPBE": 323.0}, {"member": "Rh(211)", "note": "Perhaps lower in rev-vdW-DF2, r²SCAN+rVV10, optB88-vdW and RPBE. In the model all sites are alike, and each fragment and top has the best place that was found, so on this face every site can act as the step's edge, and the terraces have no paths of their own. As the precursor lands, a ligand already lets go of much of its hold on the metal, so its binding includes that, and its first barriers aren't those of the whole molecule. Whether a search finds such a form is partly chance, and can make similar precursors' binding differ by over 2 eV. The precursor's carbon has no sink in the model's main runs, so any that stays shuts the face, and limits the growth by assumption. A lack of deposition by the precursor alone, or a window's upper end, is therefore no sign that it's stable. In the other limit, if its carbon can also become graphite with no barrier, which may be too easy, the precursor alone first goes on depositing at 125 °C in rev-vdW-DF2. Only bare C atoms and chains become graphite, so any other fragments can jam the face, and delay that by over 100 K. Near or below the simulated amounts of C*, DFT's layers rebuild the face or react, so their saturation is unsure, and a real face may go on reacting.", "rev-vdW-DF2": 323.0, "r²SCAN+rVV10": 323.0, "optB88-vdW": 323.0, "RPBE": 323.0}], "agreement": {"margin": 25.0, "all methods but RPBE": {"on_each_member's_sign": {"agree": 3, "disagree": 0}, "on_each_pair's_order": {"agree": 0, "disagree": 0, "too_close_to_tell": 3}}, "all methods": {"on_each_member's_sign": {"agree": 3, "disagree": 0}, "on_each_pair's_order": {"agree": 0, "disagree": 0, "too_close_to_tell": 3}}, "r²SCAN+rVV10 against rev-vdW-DF2": {"on_each_member's_sign": {"agree": 3, "disagree": 0}, "on_each_pair's_order": {"agree": 0, "disagree": 0, "too_close_to_tell": 3}, "mean_difference": 0.0, "mean_absolute_difference_as_percent_of_the_mean_size": 0.0, "mean_absolute_difference_in_changes_between_members_as_percent_of_their_mean_size": null}, "optB88-vdW against rev-vdW-DF2": {"on_each_member's_sign": {"agree": 3, "disagree": 0}, "on_each_pair's_order": {"agree": 0, "disagree": 0, "too_close_to_tell": 3}, "mean_difference": 0.0, "mean_absolute_difference_as_percent_of_the_mean_size": 0.0, "mean_absolute_difference_in_changes_between_members_as_percent_of_their_mean_size": null}, "RPBE against rev-vdW-DF2": {"on_each_member's_sign": {"agree": 3, "disagree": 0}, "on_each_pair's_order": {"agree": 0, "disagree": 0, "too_close_to_tell": 3}, "mean_difference": 0.0, "mean_absolute_difference_as_percent_of_the_mean_size": 0.0, "mean_absolute_difference_in_changes_between_members_as_percent_of_their_mean_size": null}}}, {"quantity": "the lowest temperature at which the precursor by itself goes on depositing if its carbon can also become graphite with no barrier, in K", "methods_and_checks": ["Our own mean-field simulations of thermal ALD on one face of the film, every 25 °C from 50 to 650 °C, with rate constants from plane-wave DFT: rev-vdW-DF2's structures and vibrations, and each functional's single points. Doses are 10 Pa of the precursor for 2 s and 100 Pa of each co-reactant for 10 s. optB88-vdW is close kin to rev-vdW-DF2, and RPBE has no dispersion, which can give a molecule a false barrier to landing. The model has only the film's own surface and buries free carbon only where a quantity says so, so it can miss the decomposition that ends a real window. It assumes that by-products never return, so that an uphill cycle can run, that a dose of Si or B limits itself, and that just one layer of a compound film can react in a cycle, and mixes freely. It also assumes that H and a co-reactant's own species don't crowd the precursor's, though in DFT's layers they do. Many windows rest on that, so a note gives rev-vdW-DF2's value with shared crowding where it differs. Each cycle has its own list of steps, whose choice can change a carbon-bearing precursor's growth hundreds of times, and decide whether there is any. A full layer can jam, since a step's products need their whole size in it, which can give a false lack of growth. Growth can be very sensitive to those sizes: making one residue 7% smaller cut one cycle's a hundredfold, and giving fragments that differ only in H their own sizes, in place of one, moved some onsets by over 200 K, in several functionals alike. Growth counts as the film's where it's near its composition, the precursor doesn't go on depositing with its residues, and no one foreign solid stays favoured, with over one atom a nm² of its foreign elements on the face, through all the doses (in unlimited growth, the precursor's) of the last cycle, or of most of the last ones where they swing. One usually is after some dose, so a real film may be impure. Growth doesn't count as self-limited where a longer dose of the precursor, or of a co-reactant with Al or Zn, was found to raise the deposit steeply, to several layers. All four functionals put every checked deposition from a halide, a carbonyl or RuO4 too far uphill, by about half of its enthalpy's mean size, so a lack of growth, or etching, may be false even where they agree. This model missed our pass mark against published processes (70% of each outcome right, and temperatures within 50 K, better than guessing their median and 75% in order). So did an earlier version, whose cases guided its changes. It ran at its own doses, on flat faces, and is fitted to no case, but wasn't built blind to any. Growth counted, self-limited or not, at any temperature that the paper tried, unless one foreign solid stayed favoured. The figures are rev-vdW-DF2's. Its new cases are too few for a pass. Of 6 processes that grew the metal, it grew it in 3, but all of those are just old cases with one more dose. In 6 that grew an oxide or a nitride, it grew no metal, but nothing else either. For 7 precursors, its temperatures of decomposition were a mean 219 K from the published ones (42% of the absolute temperature; +162 K with its sign), or 120 K (23%; +40 K) if their carbon can become graphite, against 85 K for guessing their median. Many of the published ones are only upper bounds, and one is disputed. On the old cases, which are no test of the changes, it grew the metal in 19 of the 24 that did (RPBE in 4, and rev-vdW-DF2 in 2 if every adsorbate crowds every other), and wrongly in 3 of the 11 that didn't. It was off by 78 K (16%; +58 K) in 18 lowest reported temperatures of growth, against 47 K for guessing, and by 267 K (50%; +255 K) in 8 of decomposition, or 126 K (24%; +37 K) with graphite, against 86 K. Temperatures outside 50 to 650 °C count as those ends, and without graphite 9 of the 15 precursors didn't decompose below 650 °C. Most of the processes that grew the metal burn the ligands of Ru, Rh or Ir, and none confirms the model's growth from a chloride, or of a silicide or an aluminide. The model also missed our pass mark on published processes for Co, Cu, Ni, Pt, W and four nitrides, with no silicide or aluminide among them. They were listed beforehand, but the model was then changed after runs on closely related cycles, and a few weren't calculated. In rev-vdW-DF2 it grew the metal in 13 of 15 that did (7 if every adsorbate crowds every other, and 4 in RPBE), though two of those were only a Cu precursor's own decomposition. The count stayed at 13 until more of nitrogen's steps were added, which made it 14, but that came after these results had been seen, so the gain is no test. It grew the metal in just 2 of 12 more that had been set aside as poorer tests. It grew a conducting nitride in 2 of 10 that did, and only from 450 °C. Of 28 that gave an oxide, another nitride or nothing, it wrongly grew the conductor in 11 (4 with that crowding), and nothing in 14. With O₂ or O₃ as the only co-reactant, all 12 processes of Co, Cu, Ni and W really gave oxides, but it gave the metal in 7. It was off by a mean 122 K (23% of the absolute temperature; +89 K with its sign) in 11 lowest reported temperatures of growth, most of all on the nitrides, against 79 K for guessing their median. In 11 temperatures of decomposition, many only bounds and none on Cu or Ni, it was off by 264 K (51%; +264 K), or 135 K (26%; +84 K) with graphite, against 66 K. Those figures count as 650 °C the 2 that didn't grow below that, and the 7 that didn't decompose (1 with graphite)."], "members": [{"member": "Rh(100)", "note": "The precursor's carbon has no sink in the model's main runs, so any that stays shuts the face, and limits the growth by assumption. A lack of deposition by the precursor alone, or a window's upper end, is therefore no sign that it's stable. In the other limit, if its carbon can also become graphite with no barrier, which may be too easy, the precursor alone first goes on depositing at 125 °C in rev-vdW-DF2. Only bare C atoms and chains become graphite, so any other fragments can jam the face, and delay that by over 100 K. Near or below the simulated amounts of C*, DFT's layers rebuild the face or react, so their saturation is unsure, and a real face may go on reacting.", "rev-vdW-DF2": 398.0, "r²SCAN+rVV10": 448.0, "optB88-vdW": 448.0, "RPBE": 398.0}, {"member": "Rh(111)", "note": "The precursor's carbon has no sink in the model's main runs, so any that stays shuts the face, and limits the growth by assumption. A lack of deposition by the precursor alone, or a window's upper end, is therefore no sign that it's stable. In the other limit, if its carbon can also become graphite with no barrier, which may be too easy, the precursor alone first goes on depositing at 150 °C in rev-vdW-DF2. Only bare C atoms and chains become graphite, so any other fragments can jam the face, and delay that by over 100 K. Near or below the simulated amounts of CHC*, DFT's layers rebuild the face or react, so their saturation is unsure, and a real face may go on reacting.", "rev-vdW-DF2": 423.0, "r²SCAN+rVV10": 448.0, "optB88-vdW": 423.0, "RPBE": 423.0}, {"member": "Rh(211)", "note": "In the model all sites are alike, and each fragment and top has the best place that was found, so on this face every site can act as the step's edge, and the terraces have no paths of their own. As the precursor lands, a ligand already lets go of much of its hold on the metal, so its binding includes that, and its first barriers aren't those of the whole molecule. Whether a search finds such a form is partly chance, and can make similar precursors' binding differ by over 2 eV. The precursor's carbon has no sink in the model's main runs, so any that stays shuts the face, and limits the growth by assumption. A lack of deposition by the precursor alone, or a window's upper end, is therefore no sign that it's stable. In the other limit, if its carbon can also become graphite with no barrier, which may be too easy, the precursor alone first goes on depositing at 125 °C in rev-vdW-DF2. Only bare C atoms and chains become graphite, so any other fragments can jam the face, and delay that by over 100 K. Near or below the simulated amounts of C*, DFT's layers rebuild the face or react, so their saturation is unsure, and a real face may go on reacting.", "rev-vdW-DF2": 398.0, "r²SCAN+rVV10": 423.0, "optB88-vdW": 423.0, "RPBE": 398.0}], "agreement": {"margin": 25.0, "all methods but RPBE": {"on_each_member's_sign": {"agree": 3, "disagree": 0}, "on_each_pair's_order": {"agree": 0, "disagree": 0, "too_close_to_tell": 3}}, "all methods": {"on_each_member's_sign": {"agree": 3, "disagree": 0}, "on_each_pair's_order": {"agree": 0, "disagree": 0, "too_close_to_tell": 3}}, "r²SCAN+rVV10 against rev-vdW-DF2": {"on_each_member's_sign": {"agree": 3, "disagree": 0}, "on_each_pair's_order": {"agree": 0, "disagree": 0, "too_close_to_tell": 3}, "mean_difference": 33.3, "mean_absolute_difference_as_percent_of_the_mean_size": 8.2, "mean_absolute_difference_in_changes_between_members_as_percent_of_their_mean_size": null}, "optB88-vdW against rev-vdW-DF2": {"on_each_member's_sign": {"agree": 3, "disagree": 0}, "on_each_pair's_order": {"agree": 0, "disagree": 0, "too_close_to_tell": 3}, "mean_difference": 25.0, "mean_absolute_difference_as_percent_of_the_mean_size": 6.2, "mean_absolute_difference_in_changes_between_members_as_percent_of_their_mean_size": null}, "RPBE against rev-vdW-DF2": {"on_each_member's_sign": {"agree": 3, "disagree": 0}, "on_each_pair's_order": {"agree": 0, "disagree": 0, "too_close_to_tell": 3}, "mean_difference": 0.0, "mean_absolute_difference_as_percent_of_the_mean_size": 0.0, "mean_absolute_difference_in_changes_between_members_as_percent_of_their_mean_size": null}}}, {"quantity": "the width of the film's window of self-limited growth up to 400 °C, in K (25 for each temperature in it)", "methods_and_checks": ["Our own mean-field simulations of thermal ALD on one face of the film, every 25 °C from 50 to 650 °C, with rate constants from plane-wave DFT: rev-vdW-DF2's structures and vibrations, and each functional's single points. Doses are 10 Pa of the precursor for 2 s and 100 Pa of each co-reactant for 10 s. optB88-vdW is close kin to rev-vdW-DF2, and RPBE has no dispersion, which can give a molecule a false barrier to landing. The model has only the film's own surface and buries free carbon only where a quantity says so, so it can miss the decomposition that ends a real window. It assumes that by-products never return, so that an uphill cycle can run, that a dose of Si or B limits itself, and that just one layer of a compound film can react in a cycle, and mixes freely. It also assumes that H and a co-reactant's own species don't crowd the precursor's, though in DFT's layers they do. Many windows rest on that, so a note gives rev-vdW-DF2's value with shared crowding where it differs. Each cycle has its own list of steps, whose choice can change a carbon-bearing precursor's growth hundreds of times, and decide whether there is any. A full layer can jam, since a step's products need their whole size in it, which can give a false lack of growth. Growth can be very sensitive to those sizes: making one residue 7% smaller cut one cycle's a hundredfold, and giving fragments that differ only in H their own sizes, in place of one, moved some onsets by over 200 K, in several functionals alike. Growth counts as the film's where it's near its composition, the precursor doesn't go on depositing with its residues, and no one foreign solid stays favoured, with over one atom a nm² of its foreign elements on the face, through all the doses (in unlimited growth, the precursor's) of the last cycle, or of most of the last ones where they swing. One usually is after some dose, so a real film may be impure. Growth doesn't count as self-limited where a longer dose of the precursor, or of a co-reactant with Al or Zn, was found to raise the deposit steeply, to several layers. All four functionals put every checked deposition from a halide, a carbonyl or RuO4 too far uphill, by about half of its enthalpy's mean size, so a lack of growth, or etching, may be false even where they agree. This model missed our pass mark against published processes (70% of each outcome right, and temperatures within 50 K, better than guessing their median and 75% in order). So did an earlier version, whose cases guided its changes. It ran at its own doses, on flat faces, and is fitted to no case, but wasn't built blind to any. Growth counted, self-limited or not, at any temperature that the paper tried, unless one foreign solid stayed favoured. The figures are rev-vdW-DF2's. Its new cases are too few for a pass. Of 6 processes that grew the metal, it grew it in 3, but all of those are just old cases with one more dose. In 6 that grew an oxide or a nitride, it grew no metal, but nothing else either. For 7 precursors, its temperatures of decomposition were a mean 219 K from the published ones (42% of the absolute temperature; +162 K with its sign), or 120 K (23%; +40 K) if their carbon can become graphite, against 85 K for guessing their median. Many of the published ones are only upper bounds, and one is disputed. On the old cases, which are no test of the changes, it grew the metal in 19 of the 24 that did (RPBE in 4, and rev-vdW-DF2 in 2 if every adsorbate crowds every other), and wrongly in 3 of the 11 that didn't. It was off by 78 K (16%; +58 K) in 18 lowest reported temperatures of growth, against 47 K for guessing, and by 267 K (50%; +255 K) in 8 of decomposition, or 126 K (24%; +37 K) with graphite, against 86 K. Temperatures outside 50 to 650 °C count as those ends, and without graphite 9 of the 15 precursors didn't decompose below 650 °C. Most of the processes that grew the metal burn the ligands of Ru, Rh or Ir, and none confirms the model's growth from a chloride, or of a silicide or an aluminide. The model also missed our pass mark on published processes for Co, Cu, Ni, Pt, W and four nitrides, with no silicide or aluminide among them. They were listed beforehand, but the model was then changed after runs on closely related cycles, and a few weren't calculated. In rev-vdW-DF2 it grew the metal in 13 of 15 that did (7 if every adsorbate crowds every other, and 4 in RPBE), though two of those were only a Cu precursor's own decomposition. The count stayed at 13 until more of nitrogen's steps were added, which made it 14, but that came after these results had been seen, so the gain is no test. It grew the metal in just 2 of 12 more that had been set aside as poorer tests. It grew a conducting nitride in 2 of 10 that did, and only from 450 °C. Of 28 that gave an oxide, another nitride or nothing, it wrongly grew the conductor in 11 (4 with that crowding), and nothing in 14. With O₂ or O₃ as the only co-reactant, all 12 processes of Co, Cu, Ni and W really gave oxides, but it gave the metal in 7. It was off by a mean 122 K (23% of the absolute temperature; +89 K with its sign) in 11 lowest reported temperatures of growth, most of all on the nitrides, against 79 K for guessing their median. In 11 temperatures of decomposition, many only bounds and none on Cu or Ni, it was off by 264 K (51%; +264 K), or 135 K (26%; +84 K) with graphite, against 66 K. Those figures count as 650 °C the 2 that didn't grow below that, and the 7 that didn't decompose (1 with graphite)."], "members": [{"member": "Rh(100)", "note": "The precursor's carbon has no sink in the model's main runs, so any that stays shuts the face, and limits the growth by assumption. A lack of deposition by the precursor alone, or a window's upper end, is therefore no sign that it's stable. In the other limit, if its carbon can also become graphite with no barrier, which may be too easy, the precursor alone first goes on depositing at 125 °C in rev-vdW-DF2. Only bare C atoms and chains become graphite, so any other fragments can jam the face, and delay that by over 100 K. Near or below the simulated amounts of B* and C*, DFT's layers rebuild the face or react, so their saturation is unsure, and a real face may go on reacting.", "rev-vdW-DF2": 0.0, "r²SCAN+rVV10": 0.0, "optB88-vdW": 0.0, "RPBE": 0.0}, {"member": "Rh(111)", "note": "The precursor's carbon has no sink in the model's main runs, so any that stays shuts the face, and limits the growth by assumption. A lack of deposition by the precursor alone, or a window's upper end, is therefore no sign that it's stable. In the other limit, if its carbon can also become graphite with no barrier, which may be too easy, the precursor alone first goes on depositing at 150 °C in rev-vdW-DF2. Only bare C atoms and chains become graphite, so any other fragments can jam the face, and delay that by over 100 K. Near or below the simulated amounts of B* and CHC*, DFT's layers rebuild the face or react, so their saturation is unsure, and a real face may go on reacting.", "rev-vdW-DF2": 0.0, "r²SCAN+rVV10": 0.0, "optB88-vdW": 0.0, "RPBE": 0.0}, {"member": "Rh(211)", "note": "In the model all sites are alike, and each fragment and top has the best place that was found, so on this face every site can act as the step's edge, and the terraces have no paths of their own. As the precursor lands, a ligand already lets go of much of its hold on the metal, so its binding includes that, and its first barriers aren't those of the whole molecule. Whether a search finds such a form is partly chance, and can make similar precursors' binding differ by over 2 eV. The precursor's carbon has no sink in the model's main runs, so any that stays shuts the face, and limits the growth by assumption. A lack of deposition by the precursor alone, or a window's upper end, is therefore no sign that it's stable. In the other limit, if its carbon can also become graphite with no barrier, which may be too easy, the precursor alone first goes on depositing at 125 °C in rev-vdW-DF2. Only bare C atoms and chains become graphite, so any other fragments can jam the face, and delay that by over 100 K. Near or below the simulated amounts of B* and C*, DFT's layers rebuild the face or react, so their saturation is unsure, and a real face may go on reacting.", "rev-vdW-DF2": 0.0, "r²SCAN+rVV10": 0.0, "optB88-vdW": 0.0, "RPBE": 0.0}], "agreement": {"margin": 25.0, "all methods but RPBE": {"on_each_member's_sign": {"agree": 0, "disagree": 0, "too_close_to_tell": 3}, "on_each_pair's_order": {"agree": 0, "disagree": 0, "too_close_to_tell": 3}}, "all methods": {"on_each_member's_sign": {"agree": 0, "disagree": 0, "too_close_to_tell": 3}, "on_each_pair's_order": {"agree": 0, "disagree": 0, "too_close_to_tell": 3}}, "r²SCAN+rVV10 against rev-vdW-DF2": {"on_each_member's_sign": {"agree": 0, "disagree": 0, "too_close_to_tell": 3}, "on_each_pair's_order": {"agree": 0, "disagree": 0, "too_close_to_tell": 3}, "mean_difference": 0.0, "mean_absolute_difference_as_percent_of_the_mean_size": null, "mean_absolute_difference_in_changes_between_members_as_percent_of_their_mean_size": null}, "optB88-vdW against rev-vdW-DF2": {"on_each_member's_sign": {"agree": 0, "disagree": 0, "too_close_to_tell": 3}, "on_each_pair's_order": {"agree": 0, "disagree": 0, "too_close_to_tell": 3}, "mean_difference": 0.0, "mean_absolute_difference_as_percent_of_the_mean_size": null, "mean_absolute_difference_in_changes_between_members_as_percent_of_their_mean_size": null}, "RPBE against rev-vdW-DF2": {"on_each_member's_sign": {"agree": 0, "disagree": 0, "too_close_to_tell": 3}, "on_each_pair's_order": {"agree": 0, "disagree": 0, "too_close_to_tell": 3}, "mean_difference": 0.0, "mean_absolute_difference_as_percent_of_the_mean_size": null, "mean_absolute_difference_in_changes_between_members_as_percent_of_their_mean_size": null}}}]}